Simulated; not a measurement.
{"subject": "Segregation of Au to the Σ5 (310)[001] symmetric tilt boundary of Cu (fcc)", "series": ["Guests at the Σ5 (310)[001] symmetric tilt boundary of Cu (fcc), in which the guest changes", "Au at the grain boundaries of Cu (fcc), in which the boundary changes", "Au at the Σ5 (310)[001] symmetric tilt boundary of fcc metals, in which the host changes"], "method": "Plane-wave PAW r²SCAN, at a cutoff of 450 eV, with no spin–orbit coupling, zero-point energy or entropy. The periodic cell has 160 sites and one guest for every 0.81 nm² of the boundary, 9.1 Å from its images. Its size is fixed, and its second boundary, whose atoms are held, is 11.6 Å away. The learned potential PET-MAD proposed forms at the boundary from 22 starts. r²SCAN relaxed 6 of those forms, mostly the likeliest to be lowest. The perfect crystal, in a cell of 108 sites, was searched likewise. The starts had the guest both on sites and in holes, and an atom that it replaces goes to the perfect crystal. A guest beside a vacancy wasn't tried, and a large one may lie lower there. Relaxations ran to 0.015 eV/Å, looser than the program's default, on 4 k-points with a Gaussian smearing of 0.25 eV. Each energy is a single point on 32 k-points, at a smearing of 0.15 eV, with a search for lower electronic states, extrapolated to no smearing. In those the program solves a few k-points and interpolates to the rest, which isn't its default, and the search's trials take a coarser mesh. The other cells' meshes are about as dense. The other methods are such single points on r²SCAN's lowest structures, scaled to their own volume of Cu: PBEsol (360 eV, lengths × 0.9964) and RPBE (360 eV, lengths × 1.0269). Neighbours are an element's atoms up to 1.25 times as far as its nearest. A segregation energy is a form's energy less that of the guest's lowest form in the perfect crystal, so a negative one means that the boundary binds it. Whether the guest would dissolve or precipitate isn't tested.", "known_errors": "In our tests on 14 cases in metals, twice the area moved the lowest segregation energy by 0.04 eV on average (6% of the mean size, and at most 0.20 eV), and the change in the work of separation by 0.05 eV on average (5% of the mean size, and at most 0.39 eV). Harder searches on other potentials found a form over 0.05 eV lower, in the bulk or at the boundary, in none of 40 random cases, and on the faces in 1 of 40.", "lab_check": "This sort missed its lab check, of segregation energies in metals. Differences between guests' enthalpies in one metal were off by 0.43 eV, or 139% of their measured size. The median of three of our higher-energy boundaries stood for a polycrystal. Ours is the lowest site's energy at 0 K, while a measurement is made hot, and averages over many sites.", "clean_boundary": {"method": "r²SCAN", "crystal": "fcc", "sigma": 5, "disorientation_deg": 36.87, "energy_J_m2": 0.972, "excess_volume_A": 0.33, "work_of_separation_J_m2": 2.82, "roomiest_hole_radius_A": 2.03, "roomiest_hole_radius_in_the_bulk_A": 1.79, "repeat_in_coincidence_cells": 1, "found_by": "A search of 1,189 trials on interatomic potentials, ranked by the learned PET-MAD, varied the grains' slide, the boundary's number of atoms and its repeat, at the crystal's composition. r²SCAN relaxed the lowest candidates, and this is the lowest of those that ended soundly, or the simplest that ties with it."}, "in_the_perfect_crystal": [{"form": "in place of Cu", "r²SCAN": {"site_without_the_guest": {"neighbours": "12 Cu at a mean 2.53 Å", "Voronoi_volume_A3": 11.4}, "guest_to_neighbours_A": {"Cu": [2.6, 2.6, 2.6, 2.6, 2.6, 2.6, 2.6, 2.6, 2.6, 2.6, 2.6, 2.6]}, "guest_Voronoi_volume_A3": 12.4, "largest_move_of_the_host_A": 0.07, "guest_Bader_charge_e": -0.59}}], "at_the_boundary": [{"form": "in place of Cu, on the plane (the roomiest site)", "such_places_per_nm2": 4.95, "r²SCAN": {"site_without_the_guest": {"neighbours": "14 Cu at a mean 2.75 Å", "Voronoi_volume_A3": 14.1}, "guest_to_neighbours_A": {"Cu": [2.65, 2.65, 2.68, 2.68, 2.68, 2.68, 2.85, 2.85, 2.85, 2.85, 2.87, 2.87, 2.89, 2.89]}, "guest_Voronoi_volume_A3": 14.7, "largest_move_of_the_host_A": 0.06, "guest_Bader_charge_e": -0.44, "segregation_energy_eV": -0.68}}, {"form": "in place of Cu, on the plane (the tightest site)", "such_places_per_nm2": 4.95, "r²SCAN": {"site_without_the_guest": {"neighbours": "10 Cu at a mean 2.47 Å", "Voronoi_volume_A3": 11.4}, "guest_to_neighbours_A": {"Cu": [2.51, 2.51, 2.55, 2.55, 2.55, 2.55, 2.64, 2.64, 2.66, 2.66]}, "guest_Voronoi_volume_A3": 13.1, "largest_move_of_the_host_A": 0.18, "guest_Bader_charge_e": -0.61, "segregation_energy_eV": -0.19}}, {"form": "in place of Cu, 1.6 Å from the plane", "such_places_per_nm2": 9.89, "r²SCAN": {"site_without_the_guest": {"neighbours": "11 Cu at a mean 2.54 Å", "Voronoi_volume_A3": 12.2}, "guest_to_neighbours_A": {"Cu": [2.51, 2.51, 2.6, 2.6, 2.61, 2.61, 2.64, 2.64, 2.66, 2.66, 2.85, 3.01]}, "guest_Voronoi_volume_A3": 13.4, "largest_move_of_the_host_A": 0.15, "guest_Bader_charge_e": -0.52, "segregation_energy_eV": -0.19}}, {"form": "in place of Cu, 2.1 Å from the plane", "such_places_per_nm2": 9.89, "r²SCAN": {"site_without_the_guest": {"neighbours": "12 Cu at a mean 2.56 Å", "Voronoi_volume_A3": 11.8}, "guest_to_neighbours_A": {"Cu": [2.49, 2.51, 2.59, 2.59, 2.62, 2.62, 2.64, 2.65, 2.68, 2.68, 2.85, 2.85]}, "guest_Voronoi_volume_A3": 13.1, "largest_move_of_the_host_A": 0.17, "guest_Bader_charge_e": -0.57, "segregation_energy_eV": -0.19}}, {"form": "in place of Cu, 1.1 Å from the plane", "such_places_per_nm2": 9.89, "r²SCAN": {"site_without_the_guest": {"neighbours": "10 Cu at a mean 2.49 Å", "Voronoi_volume_A3": 11.9}, "guest_to_neighbours_A": {"Cu": [2.4, 2.51, 2.55, 2.55, 2.6, 2.64, 2.64, 2.64, 2.71, 2.71]}, "guest_Voronoi_volume_A3": 13.5, "largest_move_of_the_host_A": 0.2, "guest_Bader_charge_e": -0.57, "segregation_energy_eV": -0.18}}, {"form": "in place of Cu, 2.7 Å from the plane", "such_places_per_nm2": 9.89, "r²SCAN": {"site_without_the_guest": {"neighbours": "12 Cu at a mean 2.55 Å", "Voronoi_volume_A3": 11.6}, "guest_to_neighbours_A": {"Cu": [2.53, 2.53, 2.56, 2.56, 2.59, 2.62, 2.63, 2.63, 2.63, 2.63, 2.66, 2.91]}, "guest_Voronoi_volume_A3": 12.7, "largest_move_of_the_host_A": 0.15, "guest_Bader_charge_e": -0.58, "segregation_energy_eV": -0.06}}], "lowest_form": {"segregation_energy_eV": {"r²SCAN": -0.68, "PBEsol": -0.68, "RPBE": -0.52}, "agreement": "The methods agree on the sign. In r²SCAN, PBEsol and RPBE the boundary binds the guest. They span 0.16 eV, or 24% of the largest."}, "cohesion": {"method": "The cell is parted at the weakest cut that was found for the clean boundary (others may be as weak) by 13 Å of vacuum, with a dipole correction, and relaxed. The change in the work of separation is the guest's energy on the faces less that in its lowest form at the boundary (Rice and Wang's measure), so a positive one strengthens it and a negative one embrittles it. This is ideal brittle parting, with no plasticity, and it matters only as far as the guest gathers there. r²SCAN relaxed 4 of the potential's forms on the faces.", "lab_check": "This sort passed its lab check, of the sign of a guest's effect on cohesion in metals. Most of those measurements are loose, and the size of the change is unchecked.", "with_the_guest_in_its_lowest_form_on_or_just_under_either_face": {"form": "added, 0.8 Å beyond the outermost plane of a face", "r²SCAN": {"guest_to_neighbours_A": {"Cu": [2.59, 2.59, 2.59, 2.6, 2.6, 2.61]}, "largest_move_of_the_host_A": 0.09, "guest_Bader_charge_e": -0.45, "change_in_work_function_eV": 0.11, "segregation_energy_eV": -0.65}, "change_in_work_of_separation_eV_per_guest": {"r²SCAN": 0.03, "PBEsol": 0.13, "RPBE": -0.06}, "at_this_coverage": {"r²SCAN": {"J_m2": 0.01, "percent_of_the_clean_work": 0.2}}, "agreement": "The methods disagree on the sign. In RPBE it lowers the work of separation of the boundary. In PBEsol it raises the work of separation of the boundary. In r²SCAN the value is within 0.05 eV of zero. They span 0.19 eV, or 146% of the largest."}, "with_the_guest_left_where_that_cut_finds_it": {"form": "in place of Cu, 0.2 Å beneath the outermost plane of a face", "r²SCAN": {"site_without_the_guest": {"neighbours": "8 Cu at a mean 2.49 Å"}, "guest_to_neighbours_A": {"Cu": [2.58, 2.58, 2.59, 2.59, 2.66, 2.66, 2.67, 2.68]}, "largest_move_of_the_host_A": 0.1, "guest_Bader_charge_e": -0.49, "change_in_work_function_eV": 0.05, "segregation_energy_eV": -0.59}, "change_in_work_of_separation_eV_per_guest": {"r²SCAN": 0.09, "PBEsol": 0.15, "RPBE": 0.04}, "at_this_coverage": {"r²SCAN": {"J_m2": 0.02, "percent_of_the_clean_work": 0.6}}, "agreement": "In r²SCAN and PBEsol it raises the work of this parting, which isn't the easiest. In RPBE the value is within 0.05 eV of zero. They span 0.11 eV, or 73% of the largest."}}, "structure": {"about": "The lowest form at the boundary, relaxed in r²SCAN, in Å, from the guest outwards. The boundary is normal to z.", "cell": [[7.151, 5.654, 0.0], [-7.151, 5.654, 0.0], [0.0, 0.0, 23.268]], "atoms": "Au 0.00 0.00 0.00; Cu -1.82 -1.92 0.00; Cu 1.82 -1.92 0.00; Cu -1.82 1.58 -1.16; Cu 1.82 1.58 -1.16; Cu -1.82 1.58 1.16; Cu 1.83 1.58 1.16; Cu 1.80 -0.68 2.11; Cu -1.80 -0.68 2.11; Cu 1.80 -0.68 -2.11; Cu -1.80 -0.68 -2.11; Cu 0.00 -2.40 1.57; Cu 0.00 -2.41 -1.57; Cu 0.00 1.00 2.71; Cu 0.00 1.00 -2.72; Cu 3.58 -0.03 0.00; Cu -3.58 -0.03 0.00; Cu 0.00 3.29 1.56; Cu 0.00 3.29 -1.57; Cu 0.00 -1.25 3.83; Cu 0.00 -1.25 -3.83; Cu -1.80 3.81 0.00; Cu 1.80 3.81 0.00; Cu -3.58 -2.37 1.59; Cu 3.58 -2.37 1.59; Cu 3.58 -2.37 -1.59; Cu -3.58 -2.38 -1.59; Cu -3.58 0.98 2.73; Cu 3.58 0.98 -2.73; Cu -3.58 0.98 -2.73; Cu 3.58 0.98 2.73; Cu -1.80 -4.12 1.15; Cu 1.80 -4.12 1.15; Cu 1.80 -4.12 -1.15; Cu -1.80 -4.12 -1.15; Cu 1.79 2.72 -3.31; Cu -1.79 2.72 -3.31; Cu 1.79 2.73 3.31; Cu -1.79 2.73 3.31; Cu 1.78 -2.93 3.30; Cu -1.78 -2.93 3.30; Cu 1.78 -2.93 -3.30; Cu -1.78 -2.93 -3.30; Cu 1.78 0.44 4.40; Cu -1.78 0.44 4.40; Cu 1.78 0.44 -4.40; Cu -1.79 0.44 -4.40; Cu -3.57 -1.25 3.84; Cu 3.57 -1.25 3.84; Cu 3.57 -1.25 -3.85; Cu -3.57 -1.25 -3.85; Cu 0.00 -4.68 2.71; Cu 0.00 -4.68 -2.71; Cu 0.00 2.14 4.98; Cu 0.00 2.13 -4.98; Cu 0.00 5.63 0.00; Cu -5.36 -0.68 2.11; Cu 5.36 -0.68 2.12; Cu -5.36 -0.68 -2.12; Cu 5.36 -0.68 -2.12; Cu 0.00 4.40 3.84; Cu 0.00 4.40 -3.84; Cu 0.00 -3.52 4.98; Cu 0.00 -3.52 -4.98; Cu 0.00 -0.13 6.10; Cu 0.00 -0.13 -6.10; Cu 1.78 -1.82 -5.55; Cu 1.78 -1.82 5.55; Cu -1.79 -1.82 -5.55; Cu -1.79 -1.82 5.55; Cu 3.58 2.13 -4.98; Cu 3.58 2.14 4.98; Cu -3.58 2.14 4.98; Cu -3.58 2.13 -4.98; Cu 5.37 0.44 4.40; Cu 5.37 0.43 -4.40; Cu -5.37 0.44 4.40; Cu -5.37 0.44 -4.40; Cu 1.79 3.83 -5.55; Cu -1.79 3.83 -5.55; Cu 1.79 3.84 5.55; Cu -1.79 3.84 5.55; Cu 3.57 -0.13 6.10; Cu 3.57 -0.13 -6.10; Cu -3.58 -0.13 6.10; Cu -3.58 -0.13 -6.10; Cu 1.79 1.57 -6.67; Cu 1.79 1.57 6.67; Cu -1.79 1.57 6.67; Cu -1.79 1.57 -6.67; Cu 0.00 -2.39 7.25; Cu 0.00 -2.39 -7.25; Cu 0.00 3.27 -7.25; Cu 0.00 3.27 7.25; Cu 1.78 -4.09 6.67; Cu 1.79 -4.09 -6.67; Cu -1.79 -4.09 6.67; Cu -1.79 -4.09 -6.67; Cu 1.78 -0.70 -7.81; Cu 1.78 -0.70 7.81; Cu -1.79 -0.70 -7.81; Cu -1.79 -0.70 7.81; Cu 0.00 5.52 6.10; Cu 0.00 5.52 -6.10; Cu 0.00 0.98 8.35; Cu 0.00 0.98 -8.35; Cu 3.57 -2.39 -7.25; Cu 3.57 -2.39 7.25; Cu -3.58 -2.39 7.25; Cu -3.58 -2.39 -7.25; Cu 3.57 0.98 -8.35; Cu 3.57 0.98 8.35; Cu -3.58 0.98 8.35; Cu -3.58 0.98 -8.35; Cu 5.36 -0.70 -7.81; Cu 5.36 -0.70 7.81; Cu -5.37 -0.70 -7.81; Cu -5.37 -0.70 7.81; Cu 1.78 2.72 -8.93; Cu 1.78 2.72 8.93; Cu -1.79 2.72 -8.93; Cu -1.79 2.72 8.93; Cu 0.00 -4.67 8.35; Cu 0.00 -4.68 -8.35; Cu 1.78 -2.93 -8.93; Cu 1.78 -2.93 8.93; Cu -1.79 -2.93 -8.93; Cu -1.79 -2.93 8.93; Cu 0.00 -1.27 9.54; Cu 0.00 -1.27 -9.54; Cu 1.78 0.43 -10.07; Cu 1.78 0.43 10.07; Cu -1.79 0.43 -10.07; Cu -1.79 0.43 10.07; Cu 3.57 -1.27 9.54; Cu 3.57 -1.27 -9.54; Cu -3.58 -1.27 9.54; Cu -3.58 -1.27 -9.54; Cu 0.00 4.38 -9.54; Cu 0.00 4.38 9.54; Cu 0.00 2.15 -10.49; Cu 0.00 2.15 10.49; Cu 0.00 -3.50 -10.49; Cu 0.00 -3.50 10.49; Cu 3.57 2.15 -10.49; Cu 3.57 2.15 10.49; Cu -3.58 2.15 -10.49; Cu -3.58 2.15 10.49; Cu 5.36 0.43 -10.07; Cu 5.36 0.43 10.07; Cu -5.37 0.43 -10.07; Cu -5.37 0.43 10.07; Cu 0.00 -0.08 -11.63; Cu 1.78 -1.92 -11.63; Cu -1.79 -1.92 -11.63; Cu 3.57 -0.08 -11.63; Cu -3.58 -0.08 -11.63; Cu 1.78 3.74 -11.63; Cu -1.79 3.74 -11.63; Cu 0.00 5.57 -11.63"}, "run_times": ["relaxations with the learned potential PET-MAD, which propose the guest's sites, 3 runs (108 to 160 atoms): 154 to 231 s each on 16 vCPUs (AMD EPYC, Intel Xeon).", "r²SCAN relaxation, 12 runs (108 to 160 atoms): 80 to 348 s each on 8 vCPUs (AMD EPYC).", "r²SCAN single point, with a search for lower electronic states, in the DFT code, 11 runs (108 to 161 atoms): 354 to 1,193 s each on 16 vCPUs (AMD EPYC).", "PBEsol stresses of the perfect crystal, for its lattice, in the DFT code (1 atoms): 4 s on 16 vCPUs (AMD EPYC).", "PBEsol single point, with a search for lower electronic states, in the DFT code, 2 runs (108 atoms): 319 to 320 s each on 8 vCPUs (AMD EPYC).", "RPBE stresses of the perfect crystal, for its lattice, in the DFT code (1 atoms): 5 s on 16 vCPUs (AMD EPYC).", "RPBE single point, with a search for lower electronic states, in the DFT code, 2 runs (108 atoms): 384 to 466 s each on 8 vCPUs (AMD EPYC).", "r²SCAN single point, with a search for lower electronic states, in the DFT code, 2 runs (160 atoms): 67 to 87 s each on one H200.", "PBEsol single point, with a search for lower electronic states, in the DFT code, 2 runs (160 atoms): 428 to 970 s each on 16 vCPUs (AMD EPYC).", "PBEsol single point, with a search for lower electronic states, in the DFT code, 2 runs (160 atoms): 26 to 30 s each on one H100.", "RPBE single point, with a search for lower electronic states, in the DFT code, 2 runs (160 atoms): 666 to 917 s each on 16 vCPUs (AMD EPYC).", "RPBE single point, with a search for lower electronic states, in the DFT code, 3 runs (160 to 161 atoms): 26 to 38 s each on one H200.", "r²SCAN relaxation, 6 runs (160 to 161 atoms): 133 to 219 s each on 16 vCPUs (AMD EPYC).", "PBEsol single point, with a search for lower electronic states, in the DFT code (161 atoms): 35 s on one H200."]}